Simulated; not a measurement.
{"material": "amorphous Si₆₄Y₃₀Ti₆ oxide", "family": "silicate, aluminate and oxynitride glasses", "design": {"Al": 0, "Mg": 0, "Sr": 0, "La": 0, "Y": 30, "Sc": 0, "Ta": 0, "Ti": 6, "nitrogen": 0}, "nominal_atomic_percent": {"Si": 22.46, "Y": 10.53, "Ti": 2.1, "O": 64.91}, "method": "One small cell of this glass, which a learned potential quenched from the melt. r²SCAN in the DFT code relaxed the atoms without spin, in a cell whose volume the potential had set, and HSE06 was run on the result. A gap lies between a cell's highest filled and lowest empty levels at Γ, so tail and defect states count. The formation energy is from the elements' crystals and O₂ and N₂ molecules, with no correction. The quench is many orders of magnitude faster than any real melt's, and the glass has no hydrogen or pores, so a deposited film may be denser or lighter. This composition may crystallise or unmix when it is really melted.", "check_against_measurements": "None of these values has been checked against measurements.", "atoms_in_the_cell": {"O": 52, "Si": 18, "Ti": 2, "Y": 8}, "shows_crystalline_order": false, "formation_energy_ev_per_atom": -3.189, "r2scan_gap_ev": 4.153, "hse06_gap_ev": 5.541, "relaxation": {"converged": true, "steps": 8, "energy_change_ev": -0.116, "largest_force_left_ev_per_angstrom": 0.054}, "structure_from_the_learned_potential": {"cubic_cell_side_angstrom": 10.409, "positions_angstrom": {"O": [[3.743, 1.413, 5.973], [6.076, 10.383, 0.11], [2.596, 4.399, 9.226], [5.411, 8.017, 9.351], [8.173, 9.013, 4.37], [4.711, 1.323, 8.572], [4.94, 9.08, 2.071], [6.974, 6.765, 4.226], [8.487, 7.56, 2.204], [1.622, 1.88, 4.297], [1.857, 5.055, 4.21], [8.726, 5.986, 7.081], [6.797, 4.659, 5.678], [7.813, 1.504, 9.464], [3.945, 9.647, 7.218], [9.94, 1.562, 3.013], [4.146, 8.793, 4.669], [7.879, 3.576, 7.815], [8.36, 0.998, 5.324], [3.679, 0.591, 3.376], [8.169, 0.374, 1.508], [0.357, 9.83, 8.699], [7.386, 4.91, 0.735], [2.142, 1.158, 8.062], [6.202, 10.033, 5.934], [4.526, 5.673, 4.751], [0.066, 9.464, 1.801], [8.042, 8.654, 9.62], [10.031, 3.438, 5.053], [2.508, 3.118, 1.14], [1.28, 8.035, 10.37], [2.918, 10.18, 0.223], [2.944, 4.553, 6.549], [1.113, 6.084, 7.597], [5.453, 6.605, 1.266], [6.259, 5.661, 8.113], [0.441, 0.464, 6.185], [5.491, 7.685, 6.73], [2.444, 5.845, 1.092], [6.17, 2.264, 1.159], [4.659, 4.31, 0.551], [3.675, 6.498, 8.287], [2.536, 8.458, 2.567], [6.081, 4.614, 2.967], [3.749, 3.241, 4.231], [0.201, 1.126, 0.515], [10.008, 1.983, 8.102], [9.549, 6.298, 10.301], [8.371, 9.299, 7.052], [9.321, 3.62, 10.037], [9.788, 6.847, 4.254], [9.931, 4.82, 1.912]], "Si": [[5.239, 6.925, 8.161], [5.902, 5.056, 1.393], [3.775, 9.328, 3.166], [3.269, 4.658, 4.926], [3.2, 1.712, 4.491], [2.532, 5.38, 7.921], [7.113, 1.16, 0.541], [9.007, 4.93, 0.554], [9.78, 0.527, 1.78], [7.431, 5.005, 7.156], [3.008, 4.498, 0.411], [7.861, 9.916, 5.659], [8.775, 2.707, 8.842], [3.634, 0.848, 7.489], [8.371, 7.5, 3.812], [4.899, 9.027, 6.042], [6.103, 5.404, 4.393], [0.589, 0.735, 7.754]], "Ti": [[10.062, 1.647, 4.948], [1.147, 9.872, 0.092]], "Y": [[3.563, 7.834, 0.622], [6.663, 9.834, 8.466], [0.083, 5.431, 5.718], [0.386, 7.129, 1.822], [4.226, 1.574, 0.361], [6.837, 8.349, 0.995], [0.996, 3.438, 2.755], [9.647, 7.702, 8.591]]}}, "structure_relaxed_by_dft": {"cubic_cell_side_angstrom": 10.409, "positions_angstrom": {"O": [[3.639, 1.376, 6.006], [6.073, 10.389, 0.086], [2.599, 4.412, 9.211], [5.386, 7.994, 9.371], [8.171, 8.982, 4.372], [4.655, 1.434, 8.603], [4.973, 9.1, 2.135], [6.959, 6.739, 4.214], [8.486, 7.551, 2.206], [1.605, 1.915, 4.275], [1.845, 4.965, 4.184], [8.71, 5.976, 7.062], [6.764, 4.65, 5.677], [7.83, 1.491, 9.446], [4.037, 9.69, 7.309], [9.911, 1.528, 3.013], [4.146, 8.805, 4.726], [7.864, 3.574, 7.804], [8.394, 0.977, 5.34], [3.654, 0.581, 3.411], [8.202, 0.362, 1.445], [0.3, 9.842, 8.703], [7.387, 4.96, 0.718], [2.114, 1.112, 8.146], [6.228, 10.052, 5.95], [4.501, 5.656, 4.736], [0.082, 9.46, 1.76], [8.018, 8.609, 9.61], [9.977, 3.392, 5.096], [2.528, 3.139, 1.117], [1.301, 8.078, 10.389], [2.946, 10.186, 0.248], [2.919, 4.522, 6.528], [1.118, 6.085, 7.573], [5.451, 6.616, 1.306], [6.261, 5.674, 8.114], [0.479, 0.469, 6.181], [5.549, 7.738, 6.77], [2.463, 5.864, 1.076], [6.214, 2.273, 1.123], [4.677, 4.325, 0.526], [3.68, 6.489, 8.22], [2.567, 8.459, 2.61], [6.075, 4.607, 2.954], [3.799, 3.203, 4.258], [0.276, 1.159, 0.559], [9.998, 2.003, 8.071], [9.568, 6.319, 10.29], [8.385, 9.268, 7.055], [9.312, 3.642, 10.021], [9.772, 6.824, 4.266], [9.924, 4.834, 1.888]], "Si": [[5.235, 6.927, 8.159], [5.907, 5.07, 1.387], [3.794, 9.332, 3.208], [3.262, 4.613, 4.91], [3.175, 1.708, 4.504], [2.533, 5.373, 7.89], [7.125, 1.148, 0.512], [9.005, 4.954, 0.537], [9.8, 0.517, 1.756], [7.411, 5.0, 7.147], [3.023, 4.521, 0.394], [7.879, 9.898, 5.661], [8.762, 2.709, 8.834], [3.603, 0.872, 7.539], [8.359, 7.467, 3.815], [4.92, 9.068, 6.077], [6.081, 5.385, 4.384], [0.565, 0.736, 7.754]], "Ti": [[10.074, 1.635, 4.939], [1.189, 9.912, 0.058]], "Y": [[3.563, 7.858, 0.677], [6.65, 9.789, 8.456], [0.08, 5.396, 5.712], [0.362, 7.152, 1.792], [4.25, 1.624, 0.361], [6.829, 8.354, 1.018], [0.955, 3.384, 2.677], [9.624, 7.718, 8.556]]}}, "run_times": ["a learned potential's quench at 7 K/ps in LAMMPS, 4 melts to a run, 4 runs (399 to 402 atoms): 3,586 to 3,681 s each on 4 vCPUs (AMD EPYC).", "a learned potential's quench of 6 small cells in LAMMPS (80 atoms): 283 s on 4 vCPUs (AMD EPYC).", "r²SCAN relaxation, 6 runs (80 to 82 atoms): 28 to 58 s each on 16 vCPUs (AMD EPYC, Intel Xeon).", "r²SCAN single point, 6 runs (80 to 82 atoms): 9 to 13 s each on 16 vCPUs (AMD EPYC, Intel Xeon).", "HSE06 single point, 6 runs (80 to 82 atoms): 14 to 27 s each on 16 vCPUs (AMD EPYC, Intel Xeon)."]}